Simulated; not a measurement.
{"reaction": "InCl3 + SiH3 → InCl2 + SiH3Cl", "what": "Abstraction in the gas: SiH3 takes Cl from In.", "about": "One reaction of two uncharged molecules in the gas. The first is a precursor for atomic layer or chemical vapour deposition, a fragment of one or the product of its earlier exchanges, and the other a co-reactant, etchant, by-product or radical that it may meet. Such reactions run where doses overlap, and are only analogues of those on a surface. The reaction was listed by rule, so the same pair may react faster in another way, and its molecules may never have been made. Each is taken as a monomer, though some, such as BH3 and many of Al's, dimerise. Formulas show which atoms are joined, and no multiple bonds.", "method": {"program": "PySCF 2.15.1, in Gaussian basis sets with density fitting. Elements beyond Kr have scalar-relativistic core potentials, and lighter ones no relativity.", "search": "The learned potential OrbMol-v2 searched each molecule's shapes, conformers and spins. It sought the path from random guesses with the bonds half made, and by drawing the free molecules together, and followed each saddle down on both sides. Isomers of one complex are taken to interconvert freely.", "structures": "The lowest few forms of each molecule and the lowest path's saddles were relaxed in ωB97X-D3(BJ), in def2-TZVP with def2-SVP on C and H. So were that path's intermediates, and the reactants' complex and the deepest one where the potential binds them by over 34 kJ/mol, in one whole spin. That functional also gave the harmonic vibrations (by finite differences), the dipoles, the Mayer bond orders and the Hirshfeld charges, whose free atoms are spherical, spin-restricted Hartree–Fock ones.", "energies": "Single points on those structures in def2-TZVPD, with no counterpoise correction. ωB97M-V is the main method, and each molecule has the spin that is lowest in it. Open shells are unrestricted, and so is a singlet saddle, pair's complex or molecule with a partly filled d shell, where ωB97X-D3(BJ) finds that lower. Those states were tested for stability only in that functional, from which the others start. The d⁰ molecules of Cr, Ru and Os were tested too, unless a doubt says otherwise, but are taken as open shells only where all four functionals prefer that by 8 kJ/mol or more, since exact exchange favours it. Other singlet molecules are restricted and untested. r²SCAN has no exact exchange, and usually puts barriers too low. Spin–orbit coupling is left out, but for the levels of free O, OH and halogen atoms, which are from separate first-order PBE0 runs in our DFT code.", "CCSD(T)": "On restricted Hartree–Fock orbitals with a frozen core, in def2-TZVPP, plus MP2's change on going to def2-QZVPP. It isn't extrapolated to a complete basis. Transition metals' outer s and p shells, and the d shells of Ga to Br and In to I, are correlated in these valence bases with no counterpoise correction, which overbinds their saddles and complexes (by up to 26 kJ/mol, or 39%, in a few tests in MP2).", "thermal_terms": "Ideal gases at 1 bar, of rigid rotors with unscaled harmonic vibrations, each in one conformer. The entropy of modes under about 100 cm⁻¹ is damped by Grimme's formula. All the methods share these terms.", "rates": "Transition-state theory from the free reactants over each saddle, with Eckart's tunnelling. That is in series with their meeting, as hard spheres 5 Å across, and with the products' parting, by detailed balance with such a meeting (or for a single product, with its falling apart at kT/h). They're forward rates, in the limit of high pressure, with any complex in a steady state. An error of 10 kJ/mol changes one eightfold at 300 °C. The shared entropies' error can be tenfold too, and isn't in the spread."}, "known_errors": ["Against measurements on small molecules, ωB97M-V missed three of our five marks. Its reaction enthalpies are off by 7 kJ/mol on average (8%) in 27 cases with no transition metal, which passed, and by 20 (24%) in 14 with one, which missed. Its 16 rates of abstraction are off threefold on average, which passed. Its 12 other rates are off twentyfold, and their changes between like cases by 106%, which missed. The worst are its only two of transition metals: Ti(NMe2)4 with NH3 is ten million times too slow, for no known reason, and Fe(CO)4 with H2, which changes spin, 20,000 times too fast. Its 20 activation energies are off by 7 kJ/mol (42%), which missed. In that order CCSD(T), which lacks that Ti case, is off by 6%, 16%, elevenfold, eightfold and 21%. Four more cases have no calculated rate. Nearly all the rates are of silanes and germanes, and none is of Mo, W, Ru, Rh or Ir, nor of an exchange between centres, a silylation, an addition to an oxo or a transfer of O.", "In 47 random cases with a rate, most of them small, a separate search from other random starts gave one over ten times higher in 1 (2%), by 300,000 times, and over ten times lower in 2.", "DFT refines only the potential's lowest saddle for a stage, unless that fails. "], "molecules": {"InCl3": {"spin": "singlet", "reacting_bonds": ["In–Cl 2.28 Å, order 1.06"], "charges_e": ["In +0.67"], "dipole_D": 0.01, "symmetry_number": 6}, "SiH3": {"spin": "doublet", "dipole_D": 0.01, "symmetry_number": 3}, "InCl2": {"spin": "doublet", "charges_e": ["In +0.52"], "dipole_D": 2.73, "symmetry_number": 2}, "SiH3Cl": {"spin": "singlet", "reacting_bonds": ["Si–Cl 2.05 Å, order 1.13"], "charges_e": ["Si +0.34"], "dipole_D": 1.34, "symmetry_number": 3}}, "reaction_enthalpy_at_298_K_kJ_mol": {"ωB97M-V": -101.3, "PW6B95-D3(BJ)": -104.2, "PBE0-D3(BJ)": -96.5, "r²SCAN-D4": -94.8, "CCSD(T)": -89.4, "range": "14.8 kJ/mol, 15% of their mean size", "signs": "agree"}, "of_which_zero_point_kJ_mol": 9.4, "reaction_entropy_at_298_K_J_mol_K": 9.2, "ωB97M-V_reaction_free_energy_at_1_bar_kJ_mol": {"100 °C": -105.0, "200 °C": -106.1, "300 °C": -107.2, "400 °C": -108.3}, "paths": [{"whole_spin": "doublet", "tries": 264, "path": "The lowest found. A lower one may exist.", "stages": [{"saddle_between": "the reactants' complex and the products' complex, by descents in DFT", "imaginary_mode_cm-1": "178i", "enthalpy_over_the_free_reactants_at_298_K_kJ_mol": {"ωB97M-V": -31.1, "PW6B95-D3(BJ)": -39.1, "PBE0-D3(BJ)": -38.2, "r²SCAN-D4": -38.0, "CCSD(T)": -21.3, "range": "17.8 kJ/mol, 53% of their mean size", "signs": "agree"}, "of_which_zero_point_kJ_mol": 8.9, "entropy_at_298_K_J_mol_K": -137.5, "parting": ["In–Cl 2.54 Å, order 0.47"], "forming": ["Si–Cl 2.37 Å, order 0.66"], "other_bonds_between_the_two": ["In–Si 2.74 Å, order 0.52"], "charge_on_the_first_reactants_atoms_e": -0.1, "spin_on_them": 0.64, "structure_Å": "In 0.00 0.00 0.00; Cl -2.24 -0.54 0.01; Cl 0.73 1.86 1.15; Cl 1.41 -2.04 0.56; Si 1.73 -1.31 -1.67; H 3.02 -0.61 -1.47; H 1.86 -2.71 -2.11; H 0.97 -0.63 -2.77"}], "lowest_complexes_found": [{"what": "the products' complex", "enthalpy_over_the_free_reactants_at_298_K_kJ_mol": {"ωB97M-V": -130.1, "PW6B95-D3(BJ)": -129.9, "PBE0-D3(BJ)": -122.6, "r²SCAN-D4": -121.9, "range": "8.2 kJ/mol, 7% of their mean size", "signs": "agree"}, "entropy_at_298_K_J_mol_K": -125.7, "parting": ["In–Cl 2.83 Å, order 0.24"], "forming": ["Si–Cl 2.10 Å, order 0.95"], "charge_on_the_first_reactants_atoms_e": -0.19, "spin_on_them": 0.99}, {"what": "the reactants' complex", "enthalpy_over_the_free_reactants_at_298_K_kJ_mol": {"ωB97M-V": -42.5, "PW6B95-D3(BJ)": -49.3, "PBE0-D3(BJ)": -50.7, "r²SCAN-D4": -52.2, "range": "9.7 kJ/mol, 20% of their mean size", "signs": "agree"}, "entropy_at_298_K_J_mol_K": -119.7, "parting": ["In–Cl 2.31 Å, order 0.98"], "forming": ["Si–Cl 3.77 Å, order 0.04"], "other_bonds_between_the_two": ["In–Si 2.81 Å, order 0.38"], "charge_on_the_first_reactants_atoms_e": -0.22, "spin_on_them": 0.39}]}], "rates": {"°C": [100, 200, 300, 400], "log10_rate_constant_cm3_per_molecule_and_s": {"ωB97M-V": [-9.6, -10.2, -10.6, -10.9], "PW6B95-D3(BJ)": [-9.4, -9.6, -10.0, -10.4], "PBE0-D3(BJ)": [-9.4, -9.6, -10.0, -10.4], "r²SCAN-D4": [-9.4, -9.6, -10.1, -10.4], "CCSD(T)": [-10.7, -11.2, -11.5, -11.7], "range": [1.3, 1.6, 1.5, 1.3]}, "ωB97M-V_log10_chance_per_collision": [-0.3, -0.8, -1.3, -1.7], "ωB97M-V_limited_at_300_°C_by": "a saddle", "ωB97M-V_tunnelling_factor_at_the_highest_saddle": [1.0, 1.0, 1.0, 1.0]}, "doubts": ["Some of these results are doubtful; see the notes after them."], "notes_on_the_results": {"doubts": ["Its highest saddle lies below the free reactants in electronic energy, where transition-state theory overstates the rate. No barrier was sought on the way into the complex before it."]}, "run_times": ["search over shapes, conformers and spins, with the learned potential OrbMol-v2, 4 runs (3 to 5 atoms): 12 to 13 s each on 4 vCPUs (AMD EPYC).", "ωB97X-D3(BJ) relaxations and vibrations, and single points in four functionals, in PySCF (4 atoms): 74 s on 8 vCPUs (AMD EPYC).", "ωB97X-D3(BJ) relaxations and vibrations, and single points in four functionals, in PySCF, 3 runs (3 to 5 atoms): 22 to 104 s each on 4 vCPUs (AMD EPYC).", "search for a reaction's path, with the learned potential OrbMol-v2, 2 runs (8 atoms): 133 to 235 s each on 16 vCPUs (AMD EPYC).", "ωB97X-D3(BJ) saddle search and vibrations, and single points in four functionals, in PySCF (8 atoms): 3,014 s on 8 vCPUs (AMD EPYC).", "ωB97X-D3(BJ) relaxation of a complex, its vibrations, and single points in four functionals, in PySCF, 2 runs (8 atoms): 583 to 622 s each on 8 vCPUs (AMD EPYC).", "CCSD(T) in a triple-zeta basis, and MP2 in that and a quadruple-zeta one, in PySCF (8 atoms): 2,668 s on 16 vCPUs (AMD EPYC).", "CCSD(T) in a triple-zeta basis, and MP2 in that and a quadruple-zeta one, in PySCF, 2 runs (3 to 4 atoms): 120 to 131 s each on 8 vCPUs (AMD EPYC).", "CCSD(T) in a triple-zeta basis, and MP2 in that and a quadruple-zeta one, in PySCF, 2 runs (4 to 5 atoms): 16 to 24 s each on 4 vCPUs (AMD EPYC)."]}